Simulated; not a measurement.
{"property": "cleavage with guests", "host": "Ir", "host_structure": "fcc", "plane": "(1 1 1)", "guest": "As on Ir sites", "coverage": "3.91 per nm², which is 1 in 4 of the plane's own cells", "series": ["The cleavage of fcc Ir on (1 1 1), with guests on Ir sites, 1 in 4 cells", "The cleavage of fcc Ir on (1 1 1), with As on Ir sites"], "definition": "The guests lie in an ordered sheet at the cut. The work of separation is the energy to part the crystal at a cut, per unit area, and so is the sum of the two new faces' energies. The rigid one moves the two sides apart with no atom relaxed, and the traction is its slope with the opening. The relaxed work's change for each guest is the guest's energy on the new face less that in the crystal, which is the segregation energy in Rice and Wang's theory of embrittlement. A negative one weakens the crystal. The number of guests is fixed, as in a fast fracture, and every cell is neutral. The relaxed work takes them from their lowest form in the crystal to their lowest on a face, and the rigid one parts the crystal as it has relaxed around them. The rigid values are those of one cut. The cut one layer further along, or one that leaves the guests on the other half, can be weaker. Other defects of the same atoms in the crystal, such as an interstitial guest beside a vacancy, weren't searched, and may be lower. The z axis is the plane's normal, so a slab's upper face is (1 1 1).", "method": "r²SCAN in VASP 6.6.1 (a patched build), on 28 sites that are 15.5 Å thick, in a cell of 5.44 × 5.44 Å at 60°, with about 12.5 Å of vacuum once they're apart. The learned potential PET-MAD ranked the plane's cuts, of which r²SCAN's lowest was taken, and searched the clean faces for a reconstruction in this cell. It then relaxed the guest from the faces' outermost Ir sites, and from each sort of Ir site in the crystal, in 22 relaxations. r²SCAN relaxed the lowest forms, and every value and structure here is DFT's. In the crystal the plane's lattice and the cell's lean were held, and its height relaxed on the coarser mesh, so the traction at no opening isn't quite zero. The guest was given no moment of its own in its relaxations. In the guest's relaxations, the host's own atoms were given moments only on a face whose clean form has some. Proposed forms in which a layer peels off, or a whole dense plane of a clean face slides onto other sites, were left out, since in a metastable crystal they begin another phase. The slab's middle, with 4 of its atoms, was held as in the crystal. The rest was relaxed on 25 k-points, and the energy is on 75 k-points, with Methfessel–Paxton smearing of 0.16 eV and, where its faces differ, a dipole correction. A relaxation had that only if the slab has a gap and its two vacuum levels differ by over 1 eV. The closed cell has the same points in the plane, and its cut was opened by lengthening its third vector, with fewer points along that as it opens, which can move the curve's tail by up to 3% of the work. All values are from plane waves to 600 eV and the PAW datasets Ir_sv_GW and As_d. Stresses were corrected for the basis's Pulay stress. Moments, parallel on each face, were tried on any d elements among the atoms that lose bonds. A magnetic state is given if it's over 4 meV lower, so where moments are just setting in, a traction can be too high by a few per cent of the peak. PBEsol, RPBE and r²SCAN+rVV10 repeated the key energies, and the traction at r²SCAN's peak, as single points on its structures, strained to their own lattices, but for r²SCAN+rVV10, which is on r²SCAN's. The other functionals had the starting moments of r²SCAN's magnetic states, and tried no others. Bader's charges are from critic2. Neighbours are listed out to 3.32 Å, or to 1.22 times the nearest one's distance if that is more, and gaps are those on the k-mesh. There is no spin–orbit coupling, zero-point motion or temperature.", "known_errors": "On the cases calculated so far, the main method missed its check against published measurements, most of them taken from abstracts or at second hand: against solutes' measured enthalpies of segregation to elements' surfaces, the sign was right in 63 of 69. The size was off by 85% (0.33 eV) at the median of 30, and typically 1.7 times the measured one, and the order was right in 87% of the pairs whose measurements differ by over 30%. In a few tests, a finer k-mesh, a thicker slab or single points in a second code, our DFT code, moved a guest's change in the relaxed work by about 0.01 eV, or under 1% of its cell's work. A harder search of 9 random cases moved none by over 0.01 eV. Those forms are included, but a face, or a guest on a site, may have a lower one too. The changes in the rigid work and the traction depend far more on the guest's form, and on how it lies to the cut: with N in AlN, two equally low forms give the first as 0.0 and −1.0 eV. ", "change_in_the_relaxed_work_eV_per_guest": {"r2SCAN": -1.84, "PBEsol": -1.65, "RPBE": -1.63, "r2SCAN+rVV10": -1.86}, "agreement_on_that_change": "The methods agree on the sign. They span 0.23 eV, or 13% of their mean size.", "change_in_the_relaxed_work_percent": {"r2SCAN": -22.8, "PBEsol": -19.5, "RPBE": -24.0, "r2SCAN+rVV10": -19.7}, "change_in_the_rigid_work_eV_per_guest": {"r2SCAN": -1.48, "PBEsol": -1.42, "RPBE": -1.32, "r2SCAN+rVV10": -1.53}, "change_in_the_peak_traction_percent": {"r2SCAN": -21.2, "PBEsol": -19.8, "RPBE": -21.4, "r2SCAN+rVV10": -20.2}, "agreement_on_the_traction's_change": "The methods agree on the sign. They span 1.6 percentage points, or 8% of their mean size.", "relaxed_work_of_separation_J_per_m2": {"with_guests": {"r2SCAN": 3.89, "PBEsol": 4.29, "RPBE": 3.15, "r2SCAN+rVV10": 4.74}, "clean": {"r2SCAN": 5.04, "PBEsol": 5.33, "RPBE": 4.15, "r2SCAN+rVV10": 5.9}}, "peak_traction_GPa": {"with_guests": {"r2SCAN": 33.5, "PBEsol": 35.9, "RPBE": 29.3, "r2SCAN+rVV10": 36.0}, "clean": {"r2SCAN": 42.5, "PBEsol": 44.7, "RPBE": 37.3, "r2SCAN+rVV10": 45.1}}, "cut": {"bonds_broken_in_the_cell": "12 Ir–Ir of 2.72 Å", "outermost_atoms": "4 Ir on both faces", "gap_between_its_atomic_planes_ang": 2.22}, "perfect_crystal_r2SCAN": {"space_group": "Fm-3m (225)", "conventional_cell_to_which_the_indices_refer": {"a_ang": 3.843}, "atoms": [{"element": "Ir", "neighbours_ang": "12 Ir at 2.718", "bader_charge_e": 0.0}]}, "guest_in_the_crystal_r2SCAN": {"distance_from_the_cut's_middle_ang": 1.12, "neighbours_ang": "6 Ir at 2.718, 6 Ir at 2.747", "bader_charge_e": 0.48, "expansion_along_the_normal_on_the_coarser_mesh_ang": 0.06, "that_on_the_finer_mesh_estimated_from_its_remaining_stress_ang": 0.03, "starts_on_the_coarser_mesh": [{"start": "one of the search's", "ended": "as the one given"}], "structure": {"cell_ang": [[5.435, 0.0, 0.0], [2.718, 4.707, 0.0], [-2.718, -1.569, 15.589]], "atoms_ang": ["Ir 1.359 0.785 1.097", "Ir 2.717 1.569 3.343", "Ir 4.077 2.354 5.574", "Ir 5.437 3.139 7.799", "Ir 6.794 3.923 9.982", "Ir 8.144 4.702 12.228", "Ir 2.709 3.143 1.134", "Ir 4.077 3.923 3.343", "Ir 5.437 4.707 5.563", "Ir 6.794 5.491 7.799", "Ir 8.153 6.277 10.019", "Ir 9.512 7.071 12.228", "Ir 10.871 7.845 14.475", "Ir 4.077 0.774 1.134", "Ir 5.436 1.569 3.343", "Ir 6.794 2.355 5.563", "Ir 8.152 3.139 7.799", "Ir 9.512 3.922 10.019", "Ir 10.880 4.702 12.228", "Ir 12.230 5.492 14.475", "Ir 5.444 3.143 1.134", "Ir 6.794 3.923 3.380", "Ir 8.152 4.707 5.563", "Ir 9.512 5.492 7.788", "Ir 10.871 6.277 10.019", "Ir 12.230 7.061 12.265", "Ir 13.589 7.845 14.475", "As 9.512 5.492 14.475"]}}, "guest_on_a_face_r2SCAN": {"face": "upper", "height_over_the_host's_outermost_atom_ang": 0.64, "neighbours_ang": "3 Ir at 2.459, 3 Ir at 3.125, 3 Ir at 3.266", "bader_charge_e": 0.3, "work_function_eV": {"upper_face": 5.07, "lower_face": 5.53}, "starts_on_the_coarser_mesh": [{"start": "one of the search's", "ended": "as the one given"}], "structure": {"cell_ang": [[5.435, 0.0, 0.0], [2.718, 4.707, 0.0], [0.0, 0.0, 25.8]], "atoms_ang": ["Ir 1.359 0.784 6.302", "Ir 2.717 1.570 8.463", "Ir 4.077 2.353 10.672", "Ir 5.436 3.137 12.907", "Ir 6.795 3.922 15.107", "Ir 8.160 4.695 17.309", "Ir 2.719 3.137 6.299", "Ir 4.079 3.922 8.463", "Ir 5.435 4.709 10.674", "Ir 6.795 5.491 12.907", "Ir 8.151 6.279 15.131", "Ir 9.499 7.060 17.309", "Ir 10.702 7.547 19.539", "Ir 4.077 0.785 6.299", "Ir 5.434 1.566 8.463", "Ir 6.793 2.351 10.674", "Ir 8.153 3.137 12.907", "Ir 9.510 3.918 15.131", "Ir 10.878 4.718 17.309", "Ir 12.572 5.493 19.539", "Ir 5.435 3.137 6.299", "Ir 6.795 3.922 8.464", "Ir 8.156 4.706 10.674", "Ir 9.512 5.491 12.907", "Ir 10.875 6.275 15.131", "Ir 12.230 7.060 17.404", "Ir 13.416 8.140 19.539", "As 9.512 5.491 20.174"]}}, "clean_slab_r2SCAN": {"work_function_eV": 5.52, "largest_move_from_the_crystal's_sites_ang": 0.06}, "rigid_opening_with_guests_r2SCAN": {"columns": ["opening_ang", "energy_J_per_m2", "traction_GPa"], "rows": ["0 | 0.0 | 0.58", "0.25 | 0.446 | 29.2", "0.45 | 1.091 | 33.5", "0.65 | 1.74 | 30.7", "0.9 | 2.431 | 24.4", "1.4 | 3.34 | 12.7", "2.2 | 3.934 | 3.82", "apart | 4.191 | –"]}, "rigid_opening_clean_r2SCAN": {"columns": ["opening_ang", "energy_J_per_m2", "traction_GPa"], "rows": ["0 | 0.0 | 0.13", "0.25 | 0.559 | 36.9", "0.45 | 1.374 | 42.5", "0.65 | 2.193 | 38.8", "0.9 | 3.059 | 30.3", "1.4 | 4.162 | 15.0", "2.2 | 4.844 | 4.21", "apart | 5.117 | –"]}, "run_times": ["r²SCAN relaxation of the crystal, in VASP (1 atoms): 229 s on 16 vCPUs (AMD EPYC).", "a search of cuts and their faces on the learned potential PET-MAD (7 atoms): 72 s on 16 vCPUs (Intel Xeon).", "r²SCAN relaxation of a slab, in VASP (7 atoms): 129 s on 16 vCPUs (AMD EPYC).", "r²SCAN trial of moments, in VASP (7 atoms): 237 s on 16 vCPUs (Intel Xeon).", "r²SCAN relaxation of a slab, from a shake, in VASP (7 atoms): 463 s on 16 vCPUs (Intel Xeon).", "a search of faces in a wider cell on the learned potential PET-MAD (28 atoms): 228 s on 16 vCPUs (AMD EPYC).", "r²SCAN relaxation of a slab, in VASP, 2 runs (28 atoms): 318 to 914 s each on 32 vCPUs (AMD EPYC).", "r²SCAN trial of moments, in VASP (28 atoms): 802 s on 32 vCPUs (AMD EPYC).", "r²SCAN relaxation of a slab, from a shake, in VASP (28 atoms): 2,228 s on 32 vCPUs (AMD EPYC).", "a search of a guest's sites on the learned potential PET-MAD (28 atoms): 90 s on 16 vCPUs (AMD EPYC).", "r²SCAN single point of the closed cell, in VASP, 3 runs (28 atoms): 291 to 778 s each on 32 vCPUs (AMD EPYC).", "r²SCAN single point of a slab, in VASP, 4 runs (28 atoms): 867 to 3,373 s each on 32 vCPUs (AMD EPYC, Intel Xeon).", "r²SCAN single point of a partly opened cut, in VASP, 12 runs (28 atoms): 610 to 1,535 s each on 32 vCPUs (AMD EPYC, Intel Xeon).", "PBEsol relaxation of the crystal, in VASP (1 atoms): 30 s on 16 vCPUs (AMD EPYC).", "PBEsol single point of the closed cell, in VASP, 2 runs (28 atoms): 295 to 347 s each on 32 vCPUs (AMD EPYC).", "PBEsol single point of a slab, in VASP, 4 runs (28 atoms): 320 to 5,272 s each on 32 vCPUs (AMD EPYC, Intel Xeon).", "PBEsol single point of a partly opened cut, in VASP, 2 runs (28 atoms): 283 to 586 s each on 32 vCPUs (AMD EPYC, Intel Xeon).", "RPBE relaxation of the crystal, in VASP (1 atoms): 33 s on 16 vCPUs (AMD EPYC).", "RPBE single point of the closed cell, in VASP, 2 runs (28 atoms): 257 to 279 s each on 32 vCPUs (AMD EPYC, Intel Xeon).", "RPBE single point of a slab, in VASP, 4 runs (28 atoms): 313 to 4,877 s each on 32 vCPUs (AMD EPYC, Intel Xeon).", "RPBE single point of a partly opened cut, in VASP, 2 runs (28 atoms): 328 to 412 s each on 32 vCPUs (AMD EPYC, Intel Xeon).", "r²SCAN+rVV10 single point of the closed cell, in VASP, 2 runs (28 atoms): 389 to 738 s each on 32 vCPUs (AMD EPYC, Intel Xeon).", "r²SCAN+rVV10 single point of a slab, in VASP, 4 runs (28 atoms): 949 to 1,451 s each on 32 vCPUs (AMD EPYC, Intel Xeon).", "r²SCAN+rVV10 single point of a partly opened cut, in VASP, 2 runs (28 atoms): 936 to 1,292 s each on 32 vCPUs (AMD EPYC, Intel Xeon).", "r²SCAN relaxation of the crystal with its guest, in VASP (28 atoms): 958 s on 32 vCPUs (AMD EPYC)."]}